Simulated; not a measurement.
{"material": "LiAl", "structure_type": "B32", "space_group": "Fd-3m (227)", "method": "Plane-wave PAW DFT, on a perfect, fully ordered crystal. r²SCAN, PBEsol and RPBE each relaxed it at 0 K within its space group, and searched its primitive cell for a lower electronic or magnetic state. Each keeps its own lattice. The main method is r²SCAN, whose lattice and moments any further method takes, with no such search. Spin–orbit coupling is left out unless it's named. The values are thermal means at 295 K over the interpolated bands' Fermi surface, of both spins. ρλ is the resistivity times the mean free path if every state has the same path, and at equal specularity and reflection a lower one usually means that walls and grain boundaries cost less. Its mean is that of the mean conductivity. The ballistic conductance is per area of the named plane. Sheets are counted in the double-zone scheme where the space group sticks bands together. These values have no lab check of their own.", "conventional_cell_by_method": {"r²SCAN": {"a_A": 6.3437}, "PBEsol": {"a_A": 6.3186}, "RPBE": {"a_A": 6.4137}}, "primitive_cell_in_r²SCAN": {"vectors_A": [[0.0, 3.1718, 3.1718], [3.1718, 0.0, 3.1718], [3.1718, 3.1718, 0.0]], "fractional_sites": [["Li", 0.75, 0.75, 0.75], ["Li", 0.5, 0.5, 0.5], ["Al", 0.25, 0.25, 0.25], ["Al", 0.0, 0.0, 0.0]]}, "by_method": {"r²SCAN": {"rho_lambda_1e-16_ohm_m2": 42.1, "ballistic_conductance_1e15_S_m2": {"(001)": 0.177, "(110)": 0.179, "(111)": 0.176, "mean over all planes": 0.178}, "area_of_both_spins_per_A2": 7.26, "mean_speed_1e5_m_s": 5.68, "states_per_eV_and_atom": 0.17}, "PBEsol": {"rho_lambda_1e-16_ohm_m2": 30.8, "ballistic_conductance_1e15_S_m2": {"(001)": 0.244, "(110)": 0.244, "(111)": 0.238, "mean over all planes": 0.243}, "area_of_both_spins_per_A2": 9.92, "mean_speed_1e5_m_s": 5.94, "states_per_eV_and_atom": 0.215}, "RPBE": {"rho_lambda_1e-16_ohm_m2": 32.1, "ballistic_conductance_1e15_S_m2": {"(001)": 0.235, "(110)": 0.234, "(111)": 0.228, "mean over all planes": 0.234}, "area_of_both_spins_per_A2": 9.53, "mean_speed_1e5_m_s": 5.94, "states_per_eV_and_atom": 0.214}, "r²SCAN with spin–orbit coupling": {"rho_lambda_1e-16_ohm_m2": 42.1, "ballistic_conductance_1e15_S_m2": {"(001)": 0.177, "(110)": 0.179, "(111)": 0.175, "mean over all planes": 0.178}, "area_of_both_spins_per_A2": 7.25, "mean_speed_1e5_m_s": 5.68, "states_per_eV_and_atom": 0.169}, "LAK": {"rho_lambda_1e-16_ohm_m2": 53.6, "ballistic_conductance_1e15_S_m2": {"(001)": 0.139, "(110)": 0.14, "(111)": 0.138, "mean over all planes": 0.14}, "area_of_both_spins_per_A2": 5.7, "mean_speed_1e5_m_s": 5.18, "states_per_eV_and_atom": 0.146}, "TASK": {"rho_lambda_1e-16_ohm_m2": 111.0, "ballistic_conductance_1e15_S_m2": {"(001)": 0.0657, "(110)": 0.0678, "(111)": 0.069, "mean over all planes": 0.0678}, "area_of_both_spins_per_A2": 2.76, "mean_speed_1e5_m_s": 4.48, "states_per_eV_and_atom": 0.0819}, "HSE06": {"rho_lambda_1e-16_ohm_m2": 51.7, "ballistic_conductance_1e15_S_m2": {"(001)": 0.145, "(110)": 0.145, "(111)": 0.142, "mean over all planes": 0.145}, "area_of_both_spins_per_A2": 5.92, "mean_speed_1e5_m_s": 5.55, "states_per_eV_and_atom": 0.144}}, "mean_rho_lambda": {"range_across_methods_as_percent_of_their_mean": 150.0, "over_copper's_in_the_same_functional": {"r²SCAN": 6.41, "PBEsol": 4.73, "RPBE": 4.64, "r²SCAN with spin–orbit coupling": 6.4, "LAK": 8.13, "TASK": 16.8, "HSE06": 7.85}}, "sheets_in_r²SCAN_at_0_K_with_at_least_1_percent_of_the_area": [{"copies": 1, "form": "closed, around holes", "percent_of_the_area": 42.0, "mean_speed_1e5_m_s": 7.81}, {"copies": 3, "form": "closed, around electrons", "percent_of_the_area": 47.0, "mean_speed_1e5_m_s": 3.21}, {"copies": 1, "form": "closed, around holes", "percent_of_the_area": 2.7, "mean_speed_1e5_m_s": 9.61}, {"copies": 3, "form": "closed, around electrons", "percent_of_the_area": 7.5, "mean_speed_1e5_m_s": 4.02}, {"copies": 1, "form": "closed, around holes", "percent_of_the_area": 1.3, "mean_speed_1e5_m_s": 11.3}], "percent_of_the_projected_states_within_0.1_eV_of_the_Fermi_level_in_r²SCAN": {"Li s": 28, "Li p": 2, "Al s": 28, "Al p": 39, "Al d": 3}, "run_times": ["r²SCAN relaxation of the crystal, with a search for lower electronic states, in the DFT code (4 atoms): 18 s on 16 vCPUs (AMD EPYC).", "PBEsol relaxation of the crystal, with a search for lower electronic states, in the DFT code (4 atoms): 13 s on 32 vCPUs (AMD EPYC).", "RPBE relaxation of the crystal, with a search for lower electronic states, in the DFT code (4 atoms): 16 s on 32 vCPUs (AMD EPYC).", "r²SCAN Fermi surface, in the DFT code (4 atoms): 11 s on 16 vCPUs (AMD EPYC).", "PBEsol Fermi surface, in the DFT code (4 atoms): 4 s on 16 vCPUs (AMD EPYC).", "RPBE Fermi surface, in the DFT code (4 atoms): 8 s on 16 vCPUs (AMD EPYC).", "r²SCAN with spin–orbit coupling Fermi surface, in the DFT code (4 atoms): 9 s on 16 vCPUs (AMD EPYC).", "LAK Fermi surface, in the DFT code (4 atoms): 7 s on 16 vCPUs (AMD EPYC).", "TASK Fermi surface, in the DFT code (4 atoms): 8 s on 16 vCPUs (AMD EPYC).", "HSE06 Fermi surface, in the DFT code (4 atoms): 13 s on 16 vCPUs (AMD EPYC)."]}